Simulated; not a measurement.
{"property": "local vibrational modes of a defect", "host": "polar orthorhombic HfO₂", "formula": "HfO2", "defect": "a vacancy of O paired with an interstitial H", "symbol": "v_O–H_i", "charge": "-1", "space_group_of_the_host": "Pca2_1", "series": ["Local modes of an interstitial H paired with another defect, in polar orthorhombic HfO₂", "Local modes of v_O–H_i in polar orthorhombic HfO₂, by charge", "Local modes of v_O–H_i(-1) across hosts"], "method": "Every value is calculated by DFT, and not measured, in the plane-wave PAW program VASP 6.6.1, and is in the meta-GGA r²SCAN unless it's under another method's name. The cell has 96 sites, on the lattice of r²SCAN in our DFT code, with one mean-value k-point, a cutoff of 500 eV and the PAW files H_GW, Hf_sv_GW and O_GW_new. Its charge has a uniform background, and its forces no correction for that. Each run began with a rough one in PBEsol, from neutral atoms, whose mismatch in charge can set off a BRMIX warning there. The form and spin that it starts from were the lowest at this charge in HSE06, in a search of many sites, shapes and spins in our DFT code, on an earlier build, in which this charge is stable for some Fermi levels. That leaves out states whose carrier spreads into the host's bands. Such a search misses a lower form in about 4% of cases. r²SCAN relaxed that start, and moved the light atom (H#1) by ±0.02 Å along three axes. The other force constants began as the perfect supercell's in r²SCAN, with guessed springs for new bonds. Those that a local mode needs were then calculated, by further moves along it, until at least 95% of it lay along calculated moves. That analysis is by our own code. To compare methods, the screened hybrid HSE06 and the GGAs PBEsol and RPBE were each set to relax the defect in that cell, and to move it there along the highest of those modes, up to three (only the highest of a degenerate set), allowing for a small change in their shape. All keep that one lattice. Each method's own would change its values. There is no dispersion term, spin–orbit coupling, temperature or zero-point expansion of the lattice.", "lab_check": "For modes of H, r²SCAN passed a check against 43 measured lines, mostly stretches, in Si, Ge, III–V and II–VI compounds and oxides. Taking the anharmonic fundamental where one is given, it was 3.3% off on average and 12% at worst, and its changes between defects in one host were 15% off, with the right sign in all 61 that were over 3%. Ten of those stretches have only a harmonic value, which was 5% too high on average. With the same anharmonic shifts, HSE06 was about 4% off (mostly too high), PBEsol 6% (mostly too low) and RPBE 3%. Over both H and heavier atoms, 45 isotope shifts were 4.6% off. Most of the measured lines were read in abstracts, reviews and tables, and no mode in a gap of the host's bands was among them.", "known_error": "In 95 defects in oxides, nitrides and other crystals with wide gaps, a cell of about twice this size changed local modes by 0.5% on average and 2.6% at most, but for one that relaxed otherwise. A 2×2×2 k-mesh changed those of about 120 defects by 0.2% on average and 3% at most. Harder PAW files at 950 eV changed 115 defects' modes by 0.5% on average and 7% at most. Moving every atom changed three defects' by at most 0.2%. A mode near a band's edge can count as local in one cell and not in another, and one can be missed if it's weakly localised, above all in a gap, or if it lies mostly on a displaced neighbour. Under 1,000 cm⁻¹ HSE06's values, which come from its forces, are now and then rough. ", "definitions": "A local mode here lies outside the perfect crystal's phonon bands (over 1% above their top, or in a gap and 2.5% clear of them), and has at least 30% of its kinetic energy on the light atoms and their neighbours. The defect's other atoms may have modes of their own, which are given apart, and only where they were calculated and lie over 2% above the bands. The point group is that of the atoms within about 3 Å of the defect, to 0.05 Å. Modes that it makes degenerate are given as one, at their mean, since the cell's shape and its k-points can split them, and can lower the point group too. Wavenumbers are harmonic unless they're called anharmonic, and are for each element's commonest isotope. Whether a mode shows in infrared absorption or Raman scattering isn't calculated. A light atom's force constants and own wavenumbers are with every other atom held, along its three principal axes, and aren't lines of a spectrum. Its quartiles are those of the wavenumbers among which its kinetic energy along that axis is shared once all atoms move. Inside the host's bands these are rough, since they rest mostly on the perfect crystal's force constants, and are no sharp lines. A small v is a vacancy.", "structure_in_r²SCAN": {"shape": "One H lies between the sites, with 3 Hf at 1.94 to 2.07 Å and 3 O at 2.19 to 2.28 Å. A 4-fold site of O is empty, 1.43 Å from the H.", "point_group": "C1", "atoms_Å": {"H#1": "0.000 0.000 0.000", "Hf#2": "0.307 0.277 1.897", "Hf#3": "-1.849 0.332 -0.503", "Hf#4": "0.609 -1.908 -0.510", "O#5": "-0.304 1.540 -1.527", "O#6": "1.952 -0.695 0.728", "O#7": "-0.913 -1.031 -1.811", "O#8": "-1.442 1.301 1.295"}, "largest_force_left_eV/Å": 0.004}, "electrons_in_r²SCAN": {"net_spin_μB": 0, "least_gap_within_one_spin_at_the_k_point_eV": 1.79, "energies_of_other_net_spins_above_it_unrelaxed_eV": {"2 μB": 1.38}}, "top_of_the_host's_phonon_bands_in_r²SCAN": "786 cm⁻¹, from the force constants of a perfect cell of 144 sites. Those lack the long-range field of the longest longitudinal optical waves, which may lie higher, or in a gap. Without that field a gap among the optical bands can also close, and a mode in it then isn't listed.", "local_modes": [{"r²SCAN_wavenumber_cm⁻¹": 1671, "degeneracy": 1, "lies": "112% above the host's phonon bands", "shares_of_its_kinetic_energy": {"H#1": 0.99}, "moves_for_a_longest_of_1": {"H#1": "-0.68 0.14 -0.72"}, "changes_of_bonds_with_those_moves": {"H#1–Hf#2": 0.79, "H#1–Hf#3": -0.86, "H#1–Hf#4": 0.15, "H#1–O#5": -0.7, "H#1–O#6": 0.9, "H#1–O#7": -0.8}, "isotopes_in_r²SCAN": [{"change": "D in place of H at H#1", "wavenumber_cm⁻¹": 1189, "shift_cm⁻¹": -481.1, "ratio_of_H's_to_D's": 1.405}], "by_method_cm⁻¹": {"r²SCAN": 1671, "HSE06": 1653, "PBEsol": 1642, "RPBE": 1669}, "methods'_range_as_%_of_their_mean": 1.7}, {"r²SCAN_wavenumber_cm⁻¹": 1404, "degeneracy": 1, "lies": "79% above the host's phonon bands", "shares_of_its_kinetic_energy": {"H#1": 0.98}, "moves_for_a_longest_of_1": {"H#1": "0.55 -0.56 -0.62"}, "changes_of_bonds_with_those_moves": {"H#1–Hf#2": 0.6, "H#1–Hf#3": 0.45, "H#1–Hf#4": -0.83, "H#1–O#6": -0.47, "H#1–O#7": -0.55, "H#1–O#8": 1.01}, "isotopes_in_r²SCAN": [{"change": "D in place of H at H#1", "wavenumber_cm⁻¹": 1006, "shift_cm⁻¹": -397.8, "ratio_of_H's_to_D's": 1.395}], "by_method_cm⁻¹": {"r²SCAN": 1404, "HSE06": 1396, "PBEsol": 1384, "RPBE": 1391}, "methods'_range_as_%_of_their_mean": 1.4}, {"r²SCAN_wavenumber_cm⁻¹": 1011, "degeneracy": 1, "lies": "29% above the host's phonon bands", "shares_of_its_kinetic_energy": {"H#1": 0.96}, "moves_for_a_longest_of_1": {"H#1": "-0.49 -0.81 0.32"}, "changes_of_bonds_with_those_moves": {"H#1–Hf#2": -0.12, "H#1–Hf#3": -0.25, "H#1–Hf#4": -0.53, "H#1–O#5": 0.76, "H#1–O#7": -0.32}, "isotopes_in_r²SCAN": [{"change": "D in place of H at H#1", "no_value": "It then mixes with other modes, or no longer counts as local."}], "by_method_cm⁻¹": {"r²SCAN": 1011, "HSE06": 1033, "PBEsol": 961, "RPBE": 1005}, "methods'_range_as_%_of_their_mean": 7.1}], "light_atoms_in_r²SCAN": [{"atom": "H#1", "neighbours_Å": {"Hf#2": 1.941, "Hf#3": 1.944, "Hf#4": 2.066, "O#5": 2.19, "O#6": 2.196, "O#7": 2.275, "O#8": 2.334}, "principal_axes": [{"axis": "0.68 -0.14 0.72", "force_constant_eV/Å²": 10.2, "own_wavenumber_cm⁻¹": 1662, "quartiles_cm⁻¹": [1670, 1670, 1670]}, {"axis": "-0.55 0.56 0.62", "force_constant_eV/Å²": 7.17, "own_wavenumber_cm⁻¹": 1391, "quartiles_cm⁻¹": [1400, 1400, 1400]}, {"axis": "-0.48 -0.82 0.30", "force_constant_eV/Å²": 3.67, "own_wavenumber_cm⁻¹": 995, "quartiles_cm⁻¹": [1010, 1010, 1010]}], "harmonic_zero_point_energy_saved_by_D_meV": 73}], "bonds_by_method_Å": {"mean from H#1 to Hf#2 and Hf#3": {"r²SCAN": 1.943, "HSE06": 1.949, "PBEsol": 1.951, "RPBE": 1.945}}, "host_crystal": {"primitive_cell_Å": ["0.0000 5.0301 0.0000", "0.0000 0.0000 5.0588", "5.2461 0.0000 0.0000"], "supercell_matrices": {"96 sites": [[0, 0, 2], [1, 2, 0], [-2, 0, 1]]}}, "run_times": ["r²SCAN relaxation, force constants and local modes, in VASP, in the small cell (96 atoms): 2,332 s on 16 vCPUs (Intel Xeon).", "HSE06 relaxation and displacements, in VASP, in the small cell (96 atoms): 5,391 s on 32 vCPUs (AMD EPYC).", "PBEsol relaxation and displacements, in VASP, in the small cell (96 atoms): 1,168 s on 16 vCPUs (AMD EPYC).", "RPBE relaxation and displacements, in VASP, in the small cell (96 atoms): 1,136 s on 16 vCPUs (AMD EPYC).", "r²SCAN single point at another spin, in VASP, in the small cell (96 atoms): 266 s on 32 vCPUs (AMD EPYC)."]}